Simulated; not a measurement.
{"formula": "Fr5BrF4", "space_group": "C2/m", "property": "orbital make-up of the electronic states", "method": {"name": "r²SCAN+rVV10, with Löwdin's projections of the states", "program": "our DFT code", "known_error": "In our tests on 61 crystals, our DFT code and VASP agreed within 0.05 eV on a centre and 1 point on a share nine times in ten, but another choice of orbitals often changes a share by 10 to 60% of itself, and typically moves a centre by 0.1 eV, or by 0.3 for an early metal's d and 0.7 for a metal's p."}, "notes": ["Our DFT code projects the states on free atoms' orbitals, made orthogonal by Löwdin's method, and our own script averages over energy, so counts and shares are approximate.", "A shell's centre is the mean energy of the middle 80% of its filled states, over all its element's atoms, and its marks are the means around their 10% and 90% points. Its count includes its share of the bonds, so a formally empty shell has one too.", "What a shell has below the lowest energy that is counted, as in the 2s bands of N, O and F, is left out, so its count can be short.", "Energies are from the valence-band top, and states are counted down to −12 eV. A shell may have gaps between its marks, so its centre is a mean and needn't be a level. Weight in a distant band can pull a mark far out, and the centre too.", "The shares of the highest filled and the lowest empty state are means over any states that are degenerate with them. Those within 0.3 eV can differ, since a flatter band nearby can outweigh that state.", "These states are calculated without spin–orbit coupling, which would split Br 4p.", "The remaining notes are on the crystal's structure and ground state.", "Nearly all the compounds of Fr from which the hull is built are copies of like elements' compounds, so a missing competing phase is likelier than usual.", "The gap of a halide in r²SCAN+rVV10 is typically 25 to 35% too narrow, by our tests."], "caution": "Some of these results are doubtful; see the notes after them.", "structure": {"cell": {"a": 14.487, "b": 4.409, "c": 11.524, "beta": 119.1}, "sites": [["Fr", "2a", 0, 0, 0], ["Fr", "4i", 0.2078, 0, 0.8291], ["Fr", "4i", 0.3835, 0, 0.6368], ["Br", "2c", 0, 0, 0.5], ["F", "4i", 0.1984, 0, 0.2675], ["F", "4i", 0.4108, 0, 0.1035]], "relaxed_in": "r²SCAN+rVV10", "starting_structure": "a guess, made by putting other elements into another crystal's structure, with its cell estimated from like compounds, by learned potentials and a fit to DFT's volumes"}, "values": {"filled_shells": {"Br 4p": {"electrons_per_atom": 5.8, "centre_eV": -0.36, "lower_mark_eV": -1.4, "upper_mark_eV": -0.1}, "F 2p": {"electrons_per_atom": 5.8, "centre_eV": -1.21, "lower_mark_eV": -2.1, "upper_mark_eV": -0.9}}, "shares_within_0.3_eV_of_the_valence_band_top_percent": {"Br 4p": 85, "F 2p": 8, "the rest": 7}, "shares_within_0.3_eV_of_the_conduction_band_bottom_percent": {"F 2p": 1, "the rest": 99}, "shares_of_the_highest_filled_state_percent": {"Br 4p": 95, "F 2p": 2, "the rest": 3}, "shares_of_the_lowest_empty_state_percent": {"the rest": 100}}, "ground_state": {"method": "r²SCAN+rVV10", "program": "our DFT code", "energy_above_hull_meV_per_atom": 50, "magnetic_order": "none"}, "notes_on_the_results": {"notes": ["The rest of the states lies in shells that aren't named, such as most elements' outer s, or in no orbital, as between the atoms. At the conduction-band bottom it is so large that the named shells are a poor description. Most metals' empty p shells aren't projected on, so their neighbours' counts and shares take in part of that weight."]}, "run_times": {"this_property": ["Our DFT code, r²SCAN+rVV10 single point with density of states (10 atoms, 6×6×6 k-mesh, 14×14×14 k-mesh for the density of states): 4.4 min on 16 vCPUs (Intel Xeon)."]}}